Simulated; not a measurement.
{"title": "Ordered monolayers of R–NH₂ (R = butyl) on bare anatase TiO₂(101)", "method": "Plane-wave PAW DFT in VASP 6.6.1, at 0 K with no vibrations. rev-vdW-DF2 relaxed the structures, and r²SCAN+rVV10, optB88-vdW and BEEF-vdW are single points on those. The three vdW-DFs use VASP's recommended PAW datasets at 500 eV, and r²SCAN+rVV10 harder ones at 600 eV. The single points have real-space projectors, a dipole correction and on a metal a finer mesh of k-points than the relaxations. Smearing is Gaussian, of 0.15 eV on a metal and otherwise 0.03, and energies are extrapolated to none. At each density, rigid molecules with extended chains were packed from random starts, the learned potential PET-MAD-S with D3 relaxed and varied the best of those, and DFT relaxed the lowest few. The free molecule is the lowest of up to four conformers, with its chain extended. A second search on the potential began from the lowest arrangements of the heads and their protons that it had found with ethyl tails.", "known_errors": "This kind of calculation missed our marks against measured monolayers, each of which was compared at its measured density, or else at the one with the lowest energy per molecule. For 33 layers the change of work function was off by 0.5 to 0.6 eV (69 to 87%, by the functional), mostly too negative, which is about as poor as guessing one value. Only 8 of those were measured from a clean face, and there rev-vdW-DF2 was off by 0.4 eV (56%). The tilts of 22 were off by 23° (109%), mostly too large. The thicknesses of 13 were off by 18%, and the densities of 18 by 19%, both mostly too small. The energies are unchecked. A second, harder search of 55 random layers found a packing over 0.1 eV lower for 3 of them, by up to 0.3 eV (16%). It moved their changes of work function, which depend strongly on the packing, by about 0.14 eV (12%) on average, and by up to 1.6 eV. Finer k-points moved 16 layers' energies by at most 0.02 eV (0.3% on average). The layer is a perfect crystal with at most three molecules in its cell, on a flat face. So small a cell can space the heads unevenly, which overstates a layer's crowding. A real layer has disordered chains, domains and pinholes, and may rebuild the face, as thiolates do on Cu, Ag and Au by binding adatoms. The search started from the stated form of the head, with acidic protons free to move, so another form may be lower. No barrier to forming the layer, or to its falling apart, was calculated. The energies leave out the entropy that a gas loses on binding, and any solvent, so they don't by themselves say which density forms. ", "face": {"name": "bare anatase TiO₂(101)", "made": "The slab was cut from the bulk crystal, with 4 corrugated layers, of which the lowest is held. Its back is bare and relaxed. It keeps the lattice constants of r²SCAN+rVV10, and was relaxed again in each layer's own cell."}, "molecule": {"formula": "C₄H₁₁N", "smiles": "NCCCC", "R": "butyl"}, "equation": "R–NH₂ → RNH₂*", "notation": "* marks what is on the face, and a negative energy is downhill from the clean face and the gas. A tilt is from the face's normal, and the thickness runs from the clean face's highest atom to each molecule's highest, both other than H, and is averaged over the cell's molecules. The change of work function is that of the vacuum level over the face, against that under the slab. It leaves out band bending.", "layers": [{"molecules_per_nm²": 5.17, "area_per_molecule_Å²": 19.3, "molecules_in_the_cell": 2, "k_points": "3×3", "energy_of_the_equation_per_molecule_eV": {"rev-vdW-DF2": -1.36, "r²SCAN+rVV10": -1.48, "optB88-vdW": -1.58, "BEEF-vdW": -1.02}, "energy_per_area_in_rev-vdW-DF2_eV_per_nm²": -7.1, "change_of_work_function_eV": {"rev-vdW-DF2": -2.91, "r²SCAN+rVV10": -2.94, "optB88-vdW": -2.92, "BEEF-vdW": -2.89}, "tilt_of_each_tail_degrees": [23, 16], "thickness_Å": 6.1, "gauche_bonds_within_the_cell's_tails": 0, "each_molecule's_bonds_to_the_face_Å": ["N–Ti 2.34", "N–Ti 2.31"], "packings_relaxed_with_the_potential": 236, "DFT's_other_packings_above_it_eV_per_molecule": [0.05, 0.08]}, {"molecules_per_nm²": 3.45, "area_per_molecule_Å²": 29.0, "molecules_in_the_cell": 2, "k_points": "2×2", "energy_of_the_equation_per_molecule_eV": {"rev-vdW-DF2": -1.46, "r²SCAN+rVV10": -1.58, "optB88-vdW": -1.68, "BEEF-vdW": -1.14}, "energy_per_area_in_rev-vdW-DF2_eV_per_nm²": -5.0, "change_of_work_function_eV": {"rev-vdW-DF2": -2.17, "r²SCAN+rVV10": -2.2, "optB88-vdW": -2.18, "BEEF-vdW": -2.16}, "tilt_of_each_tail_degrees": [68, 58], "thickness_Å": 4.1, "gauche_bonds_within_the_cell's_tails": 0, "each_molecule's_bonds_to_the_face_Å": ["N–Ti 2.30", "N–Ti 2.32"], "packings_relaxed_with_the_potential": 240, "DFT's_other_packings_above_it_eV_per_molecule": [0.02, 0.03]}, {"molecules_per_nm²": 2.58, "area_per_molecule_Å²": 38.7, "molecules_in_the_cell": 1, "k_points": "3×3", "energy_of_the_equation_per_molecule_eV": {"rev-vdW-DF2": -1.49, "r²SCAN+rVV10": -1.63, "optB88-vdW": -1.71, "BEEF-vdW": -1.16}, "energy_per_area_in_rev-vdW-DF2_eV_per_nm²": -3.9, "change_of_work_function_eV": {"rev-vdW-DF2": -1.87, "r²SCAN+rVV10": -1.89, "optB88-vdW": -1.87, "BEEF-vdW": -1.86}, "tilt_of_each_tail_degrees": [73], "thickness_Å": 3.3, "gauche_bonds_within_the_cell's_tails": 0, "each_molecule's_bonds_to_the_face_Å": ["N–Ti 2.29"], "packings_relaxed_with_the_potential": 194, "DFT's_other_packings_above_it_eV_per_molecule": [0.01, 0.01]}], "between_the_densities": {"molecules_per_nm²_with_the_lowest_energy_per_molecule": {"rev-vdW-DF2": 2.58, "r²SCAN+rVV10": 2.58, "optB88-vdW": 2.58, "BEEF-vdW": 2.58}, "one_density_is_within_0.05_eV_of_the_lowest_in_every_method": true, "energy_of_each_added_molecule_eV": {"from 2.58 to 3.45 per nm²": {"rev-vdW-DF2": -1.4, "r²SCAN+rVV10": -1.5, "optB88-vdW": -1.6, "BEEF-vdW": -1.1}, "from 3.45 to 5.17 per nm²": {"rev-vdW-DF2": -1.2, "r²SCAN+rVV10": -1.3, "optB88-vdW": -1.4, "BEEF-vdW": -0.8}}, "note": "An added molecule's energy is a small difference between two layers, which magnifies their errors several times."}, "structure_of_one_layer": {"molecules_per_nm²": 5.17, "cell_Å": [[1.888, 5.124, 0.0], [-7.55, 0.0, 0.0], [0.0, 0.0, 42.0]], "atoms_Å": ["O -3.78 1.53 1.00 held", "Ti -3.78 3.12 1.88 held", "O -5.66 3.63 1.66 held", "O -3.78 5.08 2.40 held", "Ti -3.78 0.34 2.41 held", "O -3.78 2.17 3.38 held", "O -5.66 5.03 4.47", "Ti -0.00 1.65 5.33", "O -5.66 2.06 5.39", "O -0.00 3.56 5.97", "Ti -5.66 3.94 6.05", "O -0.00 0.62 6.89", "O -5.67 3.53 8.03", "Ti -0.01 0.20 8.84", "O -5.67 0.60 8.92", "O -0.01 2.08 9.53", "Ti -5.67 2.48 9.61", "O -5.67 4.28 10.42", "O -5.68 2.06 11.56", "Ti -5.68 3.90 12.40", "O -0.01 4.29 12.44", "O -0.01 0.63 13.22", "Ti -5.66 1.12 13.17", "O -5.65 2.80 13.96", "O -0.00 1.53 1.00 held", "Ti -0.00 3.12 1.88 held", "O -1.89 3.63 1.66 held", "O -0.00 5.08 2.40 held", "Ti -0.00 0.34 2.41 held", "O -0.00 2.17 3.38 held", "O -1.89 5.03 4.47", "Ti -3.78 1.65 5.33", "O -1.89 2.07 5.39", "O -3.78 3.56 5.98", "Ti -1.89 3.94 6.05", "O -3.78 0.62 6.89", "O -1.89 3.53 8.03", "Ti -3.78 0.20 8.84", "O -1.90 0.60 8.93", "O -3.78 2.08 9.53", "Ti -1.90 2.47 9.62", "O -1.90 4.27 10.42", "O -1.91 2.06 11.57", "Ti -1.91 3.89 12.40", "O -3.78 4.30 12.45", "O -3.79 0.63 13.23", "Ti -1.89 1.12 13.19", "O -1.88 2.80 13.98", "N -0.06 5.03 15.18", "C -0.53 5.65 16.43", "C -0.82 4.63 17.54", "C -1.23 5.26 18.87", "C -1.54 4.22 19.94", "H -0.67 4.24 14.91", "H 0.86 4.59 15.31", "H -1.43 6.24 16.19", "H 0.22 6.38 16.76", "H -1.62 3.94 17.19", "H 0.07 4.00 17.69", "H -2.11 5.91 18.72", "H -0.42 5.93 19.22", "H -2.35 3.54 19.62", "H -0.66 3.58 20.14", "H -1.84 4.68 20.89", "N -5.74 0.02 15.20", "C -6.22 0.82 16.34", "C -6.50 0.02 17.61", "C -6.90 0.90 18.79", "C -7.18 0.11 20.07", "H -6.37 -0.78 15.01", "H -4.83 -0.40 15.39", "H -7.12 1.37 16.01", "H -5.46 1.60 16.54", "H -7.30 -0.72 17.40", "H -5.61 -0.57 17.88", "H -7.80 1.49 18.51", "H -6.11 1.65 18.98", "H -7.95 -0.66 19.89", "H -6.27 -0.40 20.42", "H -7.54 0.76 20.88"]}, "run_times": ["rev-vdW-DF2 relaxation of a molecule in VASP, with the learned potential PET-MAD-S choosing the steps, 2 runs (16 atoms): 189 to 276 s each on 32 vCPUs (AMD EPYC).", "single points of a molecule in VASP, in rev-vdW-DF2, optB88-vdW, BEEF-vdW (16 atoms): 224 s on 32 vCPUs (AMD EPYC).", "single points of a molecule in VASP, in r²SCAN+rVV10 (16 atoms): 197 s on 32 vCPUs (Intel Xeon).", "search over packings with the learned potential PET-MAD-S and D3, 12 runs (68 to 104 atoms): 264 to 707 s each on 32 vCPUs (AMD EPYC, Intel Xeon).", "rev-vdW-DF2 relaxation in VASP, with the learned potential PET-MAD-S choosing the steps, 12 runs (64 to 104 atoms): 447 to 1,480 s each on 32 vCPUs (AMD EPYC, Intel Xeon).", "rev-vdW-DF2 relaxation in VASP, with the learned potential PET-MAD-S choosing the steps, 3 runs (48 atoms): 874 to 994 s each on 16 vCPUs (AMD EPYC).", "single points in VASP, in rev-vdW-DF2, optB88-vdW, BEEF-vdW, 4 runs (64 to 104 atoms): 466 to 972 s each on 32 vCPUs (AMD EPYC).", "single points in VASP, in r²SCAN+rVV10, 5 runs (48 to 104 atoms): 958 to 1,671 s each on 32 vCPUs (AMD EPYC, Intel Xeon).", "single points in VASP, in rev-vdW-DF2, with spin, 3 runs (64 to 104 atoms): 548 to 1,010 s each on 32 vCPUs (AMD EPYC).", "single points in VASP, in rev-vdW-DF2, optB88-vdW, BEEF-vdW (48 atoms): 665 s on 16 vCPUs (Intel Xeon).", "search over packings with the learned potential PET-MAD-S and D3, 6 runs (58 to 64 atoms): 244 to 389 s each on 16 vCPUs (AMD EPYC, Intel Xeon)."]}